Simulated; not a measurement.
{"title": "Diffusion of Cl through Ti₃SiC₂, as an interstitial", "series": ["Cl in conducting carbides, between the sites", "Light impurities in Ti₃SiC₂, between the sites"], "method": "Plane-wave PAW DFT in VASP 6.6.1, in a neutral periodic cell of the ideal crystal, of fixed size, with no spin–orbit coupling. The supercells have no spin, though PBEsol tested the guest's main structures for a moment. The learned potentials PET-OMat-S 1.0 and PET-MAD-S 1.6 proposed structures and shaped the optimiser's steps, and give none of the values. r²SCAN relaxed them with quicker settings: a coarse 2×2×2 k-mesh, a smearing of 0.2 eV, a cutoff of 400 eV, and softer PAW datasets, some with fewer semicore shells. Those also gave the guest's force constants, by central differences with the host held still. Its final energies are single points at 500 eV, with the recommended or harder datasets, on a 5×5×4 mesh in the coarse mesh's density (Harris's energy), extrapolated from a smearing of 0.1 eV to none. For those each structure was given any symmetry that it had within 0.1 Å, and stretched to those datasets' lattice, which was relaxed at 800 eV. r²SCAN+rVV10, PBEsol and RPBE gave single points at those structures on the coarse mesh, stretched to each one's own lattice (for r²SCAN+rVV10 only to first order, by the pressure), and take r²SCAN's correction for the mesh and its force constants. Each relaxed its own gases and elements.", "search": "Between them the potentials found 47 forms and tried 106 paths. r²SCAN's runs on those that could matter numbered 43 for single points, 5 for relaxations and 8 for searches for saddles. Each new saddle that converged was followed down to its ends. Twenty random cases were searched again, harder and from another seed but with the same potentials. They gave no path that was over 0.02 eV (1%) lower. The guest may push out a host atom that stays near, but the crystal has no other defect. In a real film, grain boundaries are often much faster than the lattice.", "definitions": "A migration barrier is the highest saddle of the lowest path found on which the guest can travel without end in those directions, over its lowest form. Directions are on the conventional cell's three axes. The diffusivity is a lone interstitial's, from harmonic transition-state theory for each hop found, summed over the crystal's network of them. It counts only the guest's own vibrations, and leaves out the host's, tunnelling, recrossing, expansion, melting and changes of phase. The theory fails where a barrier is under a few kT, and an error of 0.1 eV is 0.75 decades at 400 °C. The activation energy and D₀ are those of the tangent to ln D against 1/kT. The permeability is the interstitials' steady flux times a film's thickness, with 1 bar of each named gas on one side and no guest on the other. It assumes a dilute solution, surfaces in equilibrium with the gases, and that no compound of the guest forms, so under a reactive gas it's only a coefficient, to be scaled down to the guest's real activity. A relaxation volume is the defect's swelling of the crystal at a fixed shape: the rise in the cell's pressure times its volume, over the bulk modulus for an even scaling of the perfect crystal. A free crystal's can differ much where the crystal is anisotropic or its atoms shift under pressure, and a small one even in sign. The strain energy is roughly what the even swelling would release, and hasn't been taken off.", "known_errors": "We found no sound measurement for this sort of guest and host, so these values are unchecked. In tests, a still finer mesh moved barriers by up to 0.04 eV (3%) in eight cases, harder datasets at 600 eV by up to 0.01 eV (1%) in six, and a self-consistent density by as much in five. The fine mesh's own correction can be 0.2 eV (about 10%), so the path that the coarse one chose may not be quite the lowest. The cell's size wasn't tested. Relaxation volumes come from the coarse mesh, and were up to 12% off for five interstitials, and probably about 20% for copper's vacancy, though one doubtful test gave 50%. A hop that seemed to lie well under the highest had only one single point, which can miss its top.", "doubts": ["Some of these results are doubtful; see the notes after them."], "host": {"name": "Ti₃SiC₂", "structure": "layered MAX phase", "space_group": "P6_3/mmc (194)", "r²SCAN lattice constants, Å": [3.07, 3.07, 17.682], "r²SCAN bulk modulus, under a uniform stretch with no relaxation, GPa": 207, "supercell": "192 sites, about 12 Å or more from their images", "formation energy, eV per atom": {"r²SCAN": -0.96, "r²SCAN+rVV10": -0.98, "PBEsol": -0.92, "RPBE": -0.85}, "r²SCAN mean Bader charges, e": {"Ti": 1.59, "Si": -1.03, "C": -1.88}}, "traps": "In r²SCAN, the C vacancy binds this guest by 1.81 eV. In r²SCAN, the Si vacancy binds this guest by 3.04 eV. In r²SCAN, the Ti vacancy binds this guest by 2.88 eV. That vacancy isn't a plain one: when alone a host atom takes another element's site, and with the guest a host atom takes another element's site. With vacancies in equilibrium, r²SCAN has at most about 10^-7 of the guests as interstitials at 400 °C. So a measured diffusivity would be that much lower, unless the guest moves faster with vacancies, which wasn't calculated. Such traps lower the effective diffusivity, but not the steady permeation by interstitials.", "values": {"migration barrier within the (0 0 1) plane, eV": {"static": {"r²SCAN": 1.27, "r²SCAN+rVV10": 1.29, "PBEsol": 1.14, "RPBE": 1.09}, "with zero-point energies": {"r²SCAN": 1.26, "r²SCAN+rVV10": 1.29, "PBEsol": 1.14, "RPBE": 1.08}}, "migration barrier in all three dimensions, eV": {"static": {"r²SCAN": 9.07, "r²SCAN+rVV10": 9.1, "PBEsol": 8.55, "RPBE": 8.44}, "with zero-point energies": {"r²SCAN": 9.09, "r²SCAN+rVV10": 9.12, "PBEsol": 8.58, "RPBE": 8.45}}, "agreement": "r²SCAN, r²SCAN+rVV10, PBEsol and RPBE put the lowest static barrier from 1.09 to 1.29 eV, a spread of 16% of r²SCAN's value.", "diffusivity in the fastest direction": {"direction, in r²SCAN at 400 °C": "within the (0 0 1) plane", "log₁₀ D, with D in m²/s": {"100 °C": {"r²SCAN": -24.6, "r²SCAN+rVV10": -24.9, "PBEsol": -22.9, "RPBE": -22.1}, "400 °C": {"r²SCAN": -16.9, "r²SCAN+rVV10": -17.1, "PBEsol": -16.0, "RPBE": -15.5}, "800 °C": {"r²SCAN": -13.3, "r²SCAN+rVV10": -13.4, "PBEsol": -12.7, "RPBE": -12.5}}, "activation energy at 400 °C, eV": {"r²SCAN": 1.27, "r²SCAN+rVV10": 1.3, "PBEsol": 1.15, "RPBE": 1.09}, "log₁₀ D₀ at 400 °C, with D₀ in m²/s": {"r²SCAN": -7.4, "r²SCAN+rVV10": -7.3, "PBEsol": -7.3, "RPBE": -7.4}}, "diffusivity in the slowest direction": {"direction, in r²SCAN at 400 °C": "along [0 0 1]", "log₁₀ D, with D in m²/s": {"100 °C": {"r²SCAN": -128.7, "r²SCAN+rVV10": -129.1, "PBEsol": -122.4, "RPBE": -120.0}, "400 °C": {"r²SCAN": -74.1, "r²SCAN+rVV10": -74.4, "PBEsol": -70.9, "RPBE": -69.3}, "800 °C": {"r²SCAN": -49.0, "r²SCAN+rVV10": -49.2, "PBEsol": -47.0, "RPBE": -45.9}}, "activation energy at 400 °C, eV": {"r²SCAN": 9.04, "r²SCAN+rVV10": 9.06, "PBEsol": 8.55, "RPBE": 8.41}, "log₁₀ D₀ at 400 °C, with D₀ in m²/s": {"r²SCAN": -6.4, "r²SCAN+rVV10": -6.6, "PBEsol": -6.9, "RPBE": -6.4}}, "log₁₀ of the permeability in the fastest direction, in atoms m⁻¹ s⁻¹": {"under Cl₂": {"100 °C": {"r²SCAN": -14.1, "r²SCAN+rVV10": -12.6, "PBEsol": -14.4, "RPBE": -18.7}, "400 °C": {"r²SCAN": 0.0, "r²SCAN+rVV10": 0.8, "PBEsol": -0.2, "RPBE": -2.6}, "800 °C": {"r²SCAN": 6.6, "r²SCAN+rVV10": 7.2, "PBEsol": 6.5, "RPBE": 5.0}}, "under HCl and H₂": {"100 °C": {"r²SCAN": -27.4, "r²SCAN+rVV10": -25.8, "PBEsol": -27.2, "RPBE": -31.2}, "400 °C": {"r²SCAN": -7.6, "r²SCAN+rVV10": -6.7, "PBEsol": -7.4, "RPBE": -9.7}, "800 °C": {"r²SCAN": 1.7, "r²SCAN+rVV10": 2.3, "PBEsol": 1.8, "RPBE": 0.4}}}}, "the lowest form, in r²SCAN": {"form": "The guest is on a site of Si, 0.07 Å from its centre. Site with no atom of its own within 0.7 Å: Si (3.0 Å from the guest). An atom of Si (3.4 Å from the guest) lies off the sites, or shares one. An atom of Si (3.8 Å from the guest) lies off the sites, or shares one.", "guest's nearest atoms' distances, Å": {"Ti": [2.67, 2.67, 2.7, 2.7, 2.74, 2.74], "Si": [3.24, 3.28, 3.28, 3.3, 3.38, 3.46]}, "guest's Bader charge, e": -0.9, "guest's Bader volume, Å³": 20.4, "quanta of the guest's vibrations, meV": [14, 24, 26], "relaxation volume, Å³": 11.8, "strain energy of the fixed cell, eV": 0.04, "atoms around the guest (x y z from it, Å)": "Ti -1.50 0.93 2.01; Ti -1.50 0.93 -2.01; Ti 0.07 -1.83 1.98; Ti 0.07 -1.83 -1.98; Ti 1.65 0.91 1.99; Ti 1.65 0.91 -1.99; Si -1.47 -2.88 0.00; Si 1.78 2.76 0.00; Si 3.28 0.03 0.00; Si 1.70 -2.83 0.00; Si -2.97 1.63 0.00; Si -1.28 3.21 0.00"}, "the highest saddle for travel within the (0 0 1) plane, in r²SCAN": {"on a hop in which": "an atom of Si moves 2.71 Å, an atom of Si moves 1.65 Å and the guest moves 1.61 Å", "form": "The guest lies 0.86 Å from the nearest site, which is one of Si. Sites with no atom of their own within 0.7 Å: Si (0.9 Å from the guest), Si (3.9 Å from the guest). An atom of Si (2.6 Å from the guest) lies off the sites, or shares one. An atom of Si (4.0 Å from the guest) lies off the sites, or shares one.", "guest's nearest atoms' distances, Å": {"Ti": [2.34, 2.34, 3.0, 3.0], "Si": [2.6, 2.88, 2.94]}, "guest's Bader charge, e": -0.86, "guest's Bader volume, Å³": 18.9, "quanta of the guest's vibrations, meV": [16, 24, 32], "relaxation volume, Å³": 15.9, "strain energy of the fixed cell, eV": 0.07, "atoms around the guest (x y z from it, Å)": "Ti -0.16 -1.02 2.10; Ti -0.16 -1.02 -2.10; Si -0.24 2.59 0.00; Si 1.87 -2.19 0.00; Si -2.04 -2.12 0.00; Ti 1.40 1.77 1.98; Ti 1.40 1.77 -1.98; Ti -1.73 1.76 2.03; Ti -1.73 1.76 -2.03; Si 3.19 0.81 0.00; C 1.37 -0.05 3.09; C 1.37 -0.05 -3.09; Si -3.40 0.76 0.00"}, "the highest saddle for travel in all three dimensions, in r²SCAN": {"on a hop in which": "the guest moves 2.58 Å and an atom of Ti moves 1.6 Å", "form": "The guest lies 1.3 Å from the nearest site, which is one of Ti. Sites with no atom of their own within 0.7 Å: Ti (1.3 Å from the guest), Si (3.8 Å from the guest). An atom of Ti (2.2 Å from the guest) lies off the sites, or shares one. An atom of Si (4.4 Å from the guest) lies off the sites, or shares one.", "guest's nearest atoms' distances, Å": {"C": [1.98, 2.14, 2.14, 2.52], "Ti": [2.2, 2.2, 2.21, 2.29]}, "guest's Bader charge, e": -0.61, "guest's Bader volume, Å³": 12.2, "quanta of the guest's vibrations across the path, meV": [43, 49], "relaxation volume, Å³": 22.1, "strain energy of the fixed cell, eV": 0.14, "atoms around the guest (x y z from it, Å)": "C 0.00 -1.97 -0.18; C 1.72 1.22 -0.38; C -1.72 1.22 -0.38; Ti -1.66 -0.84 1.17; Ti 1.66 -0.84 1.17; Ti 0.00 0.61 -2.12; Ti 0.00 2.02 1.06; C 0.00 0.12 2.52; Ti -1.55 -2.57 -1.29; Ti 1.55 -2.57 -1.29; Ti -3.11 0.16 -1.34; Ti 3.11 0.16 -1.34; C -3.08 -1.64 -0.17; C 3.08 -1.64 -0.17"}, "path": {"about": "These hops can be repeated without end, with any steps between forms that differ by under 0.35 Å, which are taken to have no barrier and aren't listed. Energies here are r²SCAN's with the quicker settings, which can be 0.1 eV or more off, over form A, which is the lowest. A form with no energy wasn't fully relaxed in DFT, and its shape may be a learned potential's.", "forms": {"A": {"energy, eV": 0.0, "form": "The guest is on a site of Si, 0.07 Å from its centre. Site with no atom of its own within 0.7 Å: Si (3.0 Å from the guest). An atom of Si (3.4 Å from the guest) lies off the sites, or shares one. An atom of Si (3.8 Å from the guest) lies off the sites, or shares one.", "guest's nearest atoms' distances, Å": {"Ti": [2.67, 2.67, 2.7, 2.7, 2.74, 2.74], "Si": [3.24, 3.28, 3.28, 3.3, 3.38, 3.46]}}, "B": {"energy, eV": 0.0, "form": "The guest is on a site of Si, 0.07 Å from its centre. Sites with no atom of their own within 0.7 Å: Si (3.0 Å from the guest), Si (3.0 Å from the guest). An atom of Si (3.4 Å from the guest) lies off the sites, or shares one. An atom of Si (3.6 Å from the guest) lies off the sites, or shares one. An atom of Si (3.6 Å from the guest) lies off the sites, or shares one.", "guest's nearest atoms' distances, Å": {"Ti": [2.67, 2.67, 2.72, 2.72, 2.72, 2.72], "Si": [3.26, 3.26, 3.3, 3.3, 3.39]}}, "C": {"energy, eV": 1.16, "form": "The guest lies 1.57 Å from the nearest site, which is one of Si. Sites with no atom of their own within 0.7 Å: Si (1.6 Å from the guest), Si (1.9 Å from the guest), Si (1.9 Å from the guest). An atom of Si (2.6 Å from the guest) lies off the sites, or shares one. An atom of Si (2.6 Å from the guest) lies off the sites, or shares one. An atom of Si (2.6 Å from the guest) lies off the sites, or shares one.", "guest's nearest atoms' distances, Å": {"Ti": [2.21, 2.21], "Si": [2.64, 2.65, 2.65]}}}, "hops": [{"from": "B", "to": "C", "in which": "an atom of Si moves 2.71 Å, an atom of Si moves 1.65 Å and the guest moves 1.61 Å", "top, eV": 1.29}, {"from": "C", "to": "B", "in which": "an atom of Si moves 2.71 Å, an atom of Si moves 1.65 Å and the guest moves 1.61 Å", "top, eV": 1.29}]}, "notes_on_the_results": {"doubts": ["In the lowest interstitial at least one of the host's atoms has left its own site, which may take a high barrier. The values assume that such an atom stays near, though it may go off altogether and leave the guest with a vacancy. By the quicker settings, the guest in the undisturbed crystal lies about 8.7 eV higher, and would have a higher solution energy, a stronger binding to vacancies and perhaps a lower barrier, by up to that much.", "At a limiting saddle it's mostly the host's atoms that move, so its prefactor assumes a quantum of 20 meV for them."]}, "run_times": ["a perfect crystal, relaxed in r²SCAN in VASP, 5 runs (2 to 12 atoms): 68 to 1,081 s each on 32 vCPUs (AMD EPYC, Intel Xeon).", "a perfect crystal, relaxed in PBEsol in VASP, 4 runs (2 to 12 atoms): 35 to 332 s each on 32 vCPUs (AMD EPYC).", "a perfect crystal, relaxed in RPBE in VASP, 4 runs (2 to 12 atoms): 33 to 594 s each on 32 vCPUs (AMD EPYC, Intel Xeon).", "a perfect crystal, relaxed in r²SCAN+rVV10 in VASP, 4 runs (2 to 12 atoms): 68 to 914 s each on 32 vCPUs (AMD EPYC).", "a reference gas, relaxed in r²SCAN in VASP, with its vibrations, 3 runs (2 atoms): 197 to 272 s each on 16 vCPUs (AMD EPYC).", "a reference gas, relaxed in PBEsol in VASP, with its vibrations, 3 runs (2 atoms): 118 to 195 s each on 16 vCPUs (AMD EPYC).", "a reference gas, relaxed in RPBE in VASP, with its vibrations, 3 runs (2 atoms): 90 to 118 s each on 16 vCPUs (AMD EPYC).", "a reference gas, relaxed in r²SCAN+rVV10 in VASP, with its vibrations, 3 runs (2 atoms): 550 to 918 s each on 16 vCPUs (AMD EPYC).", "single points in r²SCAN and r²SCAN+rVV10 in VASP, with Bader charges by critic2, and r²SCAN's levels on the fine mesh, 7 runs (192 to 193 atoms): 6,792 to 16,128 s each on 32 vCPUs (AMD EPYC, Intel Xeon).", "a PBEsol single point in VASP, on the coarse mesh, 7 runs (192 to 193 atoms): 1,390 to 2,932 s each on 16 vCPUs (AMD EPYC, Intel Xeon).", "a RPBE single point in VASP, on the coarse mesh, 7 runs (192 to 193 atoms): 2,839 to 3,562 s each on 16 vCPUs (AMD EPYC, Intel Xeon).", "a search for forms and paths with the learned potential PET-OMat-S 1.0, which only proposes structures (193 atoms): 2,219 s on 8 vCPUs (Intel Xeon).", "a search for forms and paths with the learned potential PET-MAD-S 1.6, which only proposes structures (193 atoms): 1,763 s on 8 vCPUs (Intel Xeon).", "the choice of the next runs, with any further paths from the learned potential PET-OMat-S 1.0, 7 runs: 3 to 784 s each on 4 vCPUs (AMD EPYC, Intel Xeon).", "a r²SCAN single point in VASP, to screen a proposed structure, 43 runs (193 atoms): 1,527 to 6,713 s each on 16 vCPUs (AMD EPYC, Intel Xeon).", "a r²SCAN relaxation in VASP, with the guest's force constants, 5 runs (193 atoms): 4,268 to 6,792 s each on 32 vCPUs (AMD EPYC, Intel Xeon).", "a r²SCAN search for a saddle in VASP, with the guest's force constants and a descent to its ends, 7 runs (193 atoms): 4,768 to 34,991 s each on 32 vCPUs (AMD EPYC, Intel Xeon).", "a r²SCAN search for a saddle in VASP, from an elastic band, with the guest's force constants and a descent to its ends (193 atoms): 28,660 s on 32 vCPUs (AMD EPYC).", "the choice of the next runs, with any further paths from the learned potential PET-OMat-S 1.0, 3 runs: 3 to 504 s each on 16 vCPUs (AMD EPYC 9755, Intel Xeon 6975P-C).", "a learned potential's force constants, which shape the optimiser's steps, 2 runs (193 atoms): 58 to 69 s each on 16 vCPUs (Intel Xeon 6975P-C).", "PBEsol single points in VASP, with and without spin, 2 runs (193 atoms): 4,923 to 5,690 s each on 16 vCPUs (AMD EPYC, Intel Xeon)."]}